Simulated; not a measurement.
{"formula": "ScAuAl4Ge2", "space_group": "R-3m", "property": "Bader charges", "method": {"name": "r²SCAN, with Bader's analysis of the density", "program": "our DFT code", "known_error": "In our tests on over 100 crystals, our DFT code's and VASP's mean charges of an element differed by 0.01 e in the median, and by about 0.3 e at most, in perchlorates, where our DFT code's match a calculation with all the electrons."}, "notes": ["Sites are numbered by element in the order of the structure's list, and are given only where an element's atoms differ by 0.05 e or more.", "A Bader charge is not an oxidation state: in a salt it's usually smaller, and in an alloy it also counts how the atoms share the space.", "Our own script averages the atoms' charges, and gives any maximum of the density on a bond between two like atoms of a non-metal or metalloid to those atoms.", "Electrons between the atoms, as in an electride, count as an atom's unless the density has a maximum there.", "The values leave out spin–orbit coupling."], "values": {"mean_charges_e": {"Sc": 1.56, "Au": -4.13, "Al": 1.87, "Ge": -2.45}, "charges_of_unlike_sites_e": {"Al1": 1.93, "Al2": 1.8}, "mean_basin_volumes_Å3": {"Sc": 12.5, "Au": 38.9, "Al": 7.9, "Ge": 33.9}}, "structure": {"cell": {"a": 4.171, "c": 30.032}, "sites": [["Sc", "3a", 0, 0, 0], ["Au", "3b", 0, 0, 0.5], ["Al", "6c", 0, 0, 0.194], ["Al", "6c", 0, 0, 0.4141], ["Ge", "6c", 0, 0, 0.2815]], "relaxed_in": "r²SCAN", "starting_structure": "a guess, made by putting other elements into another crystal's structure, and relaxing or resizing it with learned potentials"}, "ground_state": {"method": "r²SCAN", "program": "our DFT code", "energy_above_hull_meV_per_atom": 0, "magnetic_order": "none"}, "run_times": {"this_property": ["Our DFT code, r²SCAN single point with Bader charges (8 atoms, 722 k-points): 21 s on 4 vCPUs (AMD EPYC)."]}}